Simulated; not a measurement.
{"formula": "Ba3CuPtO6", "space_group": "C2/c", "property": "effective masses", "method": {"name": "r²SCAN without spin–orbit coupling or phonons, as the bare bands' conductivity masses, averaged over each edge's carriers at 300 K", "program": "The DFT code and BoltzTraP2 26.3.1", "known_error": "We have no test on magnets or on bands as narrow as its electrons' and holes', whose masses depend strongly on the functional, and whose real carriers often hop as small polarons."}, "notes": ["A carrier's mass is the harmonic mean over directions.", "The distance to the next band is the least at one k-point, among the states within 0.1 eV of the edge.", "Spin–orbit coupling on its heavy atoms can change the masses markedly.", "The moments are held in their order, which a real crystal may have lost at 300 K. Another order, even of nearly the same energy, can halve or double a heavy mass.", "Values are capped at 50 mₑ. A heavier mass is only rough, and the interpolation's noise can make it far too light.", "Coordinates of k are in the reciprocal axes of the conventional cell.", "The remaining notes are on the crystal's structure and ground state.", "r²SCAN can choose the wrong magnetic order, or give one to a crystal that really has none."], "caution": "Some of these results are doubtful; see the notes after them.", "structure": {"cell": {"a": 9.676, "b": 10.235, "c": 6.987, "beta": 93.34}, "sites": [["Ba", "4e", 0, 0.1, 0.25], ["Ba", "8f", 0.1822, 0.4246, 0.3781], ["Cu", "4e", 0, 0.6967, 0.25], ["Pt", "4c", 0.25, 0.25, 0], ["O", "8f", 0.0586, 0.3301, 0.0255], ["O", "8f", 0.1495, 0.0791, 0.9257], ["O", "8f", 0.2041, 0.312, 0.7251]], "relaxed_in": "r²SCAN", "starting_structure": "a guess, made by putting other elements into another crystal's structure, and relaxing or resizing it with learned potentials"}, "values": {"electron_mass_mₑ": 13, "electron_masses_by_direction_mₑ": {"at 2° from a": 4.9, "along b": "over 50", "at 2° from the normal to the ab plane": "over 50"}, "electron_density_of_states_mass_mₑ": 11, "effective_density_of_conduction_states_at_300_K_per_cm3": 9.5e+20, "conduction_bottom_at": "zone-boundary point k = (0, 1, 0.5)", "distance_to_the_next_conduction_band_of_its_spin_eV": 1.27, "hole_mass_mₑ": 4.1, "hole_masses_by_direction_mₑ": {"along [101]": 1.7, "at 18° from [10−1]": 12, "along b": 18}, "hole_density_of_states_mass_mₑ": 8.6, "effective_density_of_valence_states_at_300_K_per_cm3": 6.4e+20, "valence_top_at": "near k = (0.36, 0, −0.39)", "distance_to_the_next_valence_band_of_its_spin_eV": 0.06}, "ground_state": {"method": "r²SCAN", "program": "dft", "energy_above_hull_meV_per_atom": 0, "magnetic_order": "antiferromagnetic"}, "notes_on_the_results": {"notes": ["Electrons, whose edge lies at the zone-boundary point k = (0, 1, 0.5): 4.94 mₑ at 2° from a, 73 along b and 120 at 2° from the normal to the ab plane, with a harmonic mean of 13.4. Their density-of-states mass, with all bands and valleys, is 11.3 mₑ. At the edge's own wavevector, the next band of its spin lies 1.54 eV higher. Among the states within 0.1 eV of the edge, that vertical distance falls to about 1.27 eV.", "HSE06 puts the valence top at Γ, so the holes' masses may differ from these.", "The gap of these bands, 1.34 eV, is well under HSE06's, 3.22, but HSE06 can overstate the gaps of such compounds, so either may be the nearer.", "The remaining notes are on the crystal's structure and ground state.", "Without a U, the gap in r²SCAN of a compound with moments on an open d shell can be several times too narrow."]}, "run_times": {"this_property": ["r²SCAN single point with band energies, 6 runs (22 atoms, 120 k-points, spin-polarised): from 48 s (bands at 48 k-points) to 3.2 min (bands at 320 k-points) on 16 vCPUs, summing to 14 min.", "BoltzTraP2, band interpolation and Boltzmann transport (22 atoms, 12 bands, 554 irreducible k-points): 7 s on 4 vCPUs (AMD EPYC).", "Together these used 3.8 vCPU-hours."]}}